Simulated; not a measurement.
{"title": "Electromigration barriers: the divacancy in Zr3Al", "crystal": {"formula": "Zr3Al", "structure": "L12", "space group": "Pm-3m (221)", "r²SCAN conventional cell's edges in Å, and its angles": [4.377, 4.377, 4.377, 90.0, 90.0, 90.0]}, "method": "Plane-wave PAW DFT in our DFT code, in a periodic cell of 108 sites, at the perfect crystal's lattice at 0 K, with no spin–orbit coupling or zero-point energy. The learned potential PET-MAD proposed the starting structures, and gives none of the values. Structures and vibrations are r²SCAN's, without spin, with 0.25 eV of Gaussian smearing and k-points about 0.24 Å⁻¹ apart. Energies are single points on an interpolated mesh that is three times as fine, extrapolated from 0.15 eV of smearing to none, each with a search for lower electronic and magnetic states at 0.34 Å⁻¹. PBEsol and RPBE take those structures, scaled to their own volumes of the crystal. The smooth cutoff's middle is 360 eV in r²SCAN and 360 eV in the others. Each energy is corrected to zero pressure, by r²SCAN's stress and bulk modulus. The vibrations of the saddle of hop 8 were run separately, in 14 minutes on an H100, and aren't among its listed runs.", "lab_check": "This method missed its lab check. The main method differed from the measured values of 12 energies of vacancies' formation and migration by 12% on average; 5 elements' activation energies of self-diffusion by 3% on average; 5 elements' diffusion coefficients at high temperatures by a factor of 6.9 on average (all too low); 7 tracers' activation energies in compounds by 27% on average (5 too high); and 4 tracers' diffusion coefficients in compounds by a factor of 110 on average (all too low). Those are in Al, Co, Cu, Mo, MoSi2, Ni2Si, Ni3Al, NiAl, TiAl and W, and we found no firm value for Ru, Rh or Ir. Only the compounds' tracers were outside our limits. Compounds were taken as exactly stoichiometric, though a slight excess of one element can move their energies by more than these misses.", "our_tests": "In r²SCAN, in five or six crystals of high symmetry, cells of over twice the size moved 24 single defects' formation energies by 2% on average (0.13 eV at most), and 10 vacancies' barriers by 2% (0.08 eV). One of those cells' 9 searches for an interstitial missed its lowest form, by 0.2 eV. Denser k-points moved such energies by under 1% on average, and prefactors by up to threefold. A second search, on another potential, repeated 20 of 20 defects' barriers, and VASP's single points differed on 13 by under 1% on average (0.04 eV at most). A search can still miss a lower form or route. ", "about": "As this defect travels it carries 1 Al atom the other way and 1 Zr atom the other way. A migration barrier is the highest saddle of the lowest route found on which the defect advances without end, over the lowest form that has the same atoms, which needn't lie on that route. How much it carries depends on its number too, so the activation energy adds its formation energy, with atoms taken from or given to the bulk. That is an effective energy at 300 °C, with the chemical potentials that the bulk's single defects set at the exact composition. Rates are from classical harmonic transition-state theory, with the forms in equilibrium with each other, and are poor for barriers under about 0.15 eV. All methods use r²SCAN's vibrations of all the free atoms, in which any mode under 1.0 THz counts as that, but for a saddle's unstable one. Diffusion is that of a walk on the listed hops. A hop with no prefactor of its own takes that of r²SCAN's limiting one, and a form with no vibrations of its own takes the entropy of r²SCAN's lowest. The walk's count of parallel paths can be threefold off. The temperatures stand for a working chip, an accelerated test and the hottest step in making its wiring, at zero pressure. The current's force isn't calculated here. Lengths are in Å, volumes in Å³, charges in e and moments in μB. Bader charges are rough, and are left out where the program found their basins unstable.", "search": {"about": "The potential tried hops of near atoms of either element into an empty site, and of two in a chain where one alone fell back. The defect had to stay within about 5 Å across, with at most three further misplaced atoms or empty sites. It sought no saddle over 7 eV. r²SCAN screened the likely hops by single points, and refined the lowest routes by climbing-image elastic bands.", "on the potential": {"forms": 199, "elastic bands": 617}, "in r²SCAN": {"single points": 33, "relaxations": 11, "elastic bands": 13}}, "effective formation energy of its lowest form, eV": {"r²SCAN": 4.35, "PBEsol": 4.25, "RPBE": 3.94, "spread": "0.41 eV, or 10% of their mean size"}, "binding energy of form 1 against its parts far apart (Al vacancy and Zr vacancy), in eV, positive if bound": {"r²SCAN": 0.2, "PBEsol": 0.16, "RPBE": 0.17}, "supercell": [[13.1323, 0.0, 0.0], [0.0, 13.1323, 0.0], [0.0, 0.0, 13.1323]], "perfect crystal, in r²SCAN": {"Al": {"mean Bader charge": -1.25, "mean Bader volume": 24.4}, "Zr": {"mean Bader charge": 0.42, "mean Bader volume": 19.8}}, "forms, with energies over each method's lowest": [{"form": 1, "energy, eV": {"r²SCAN": 0.0, "PBEsol": 0.0, "RPBE": 0.0}, "in r²SCAN": {"parts": [{"part": "Al vacancy", "neighbours": {"Zr": "4 at 3.09, 4 at 3.11, 1 at 3.13, 2 at 3.18"}, "neighbours in the perfect cell": {"Zr": "12 at 3.10"}, "neighbours' mean Bader charges": {"Zr": 0.33}}, {"part": "Zr vacancy", "neighbours": {"Zr": "4 at 3.01, 4 at 3.06", "Al": "3 at 3.13"}, "neighbours in the perfect cell": {"Al": "4 at 3.10", "Zr": "8 at 3.10"}, "neighbours' mean Bader charges": {"Zr": 0.4, "Al": -1.35}}], "the parts' distances from each other": [3.1], "structure": {"elements, in order": "Al26Zr80", "positions": [[0.0, -0.0402, 4.3896], [0.0, -0.0096, 8.7883], [0.0, 4.3896, -0.0402], [0.0, 4.4053, 4.4053], [-0.0001, 4.3925, 8.7532], [0.0, 8.7883, -0.0096], [0.0, 8.7532, 4.3926], [0.0, 8.7649, 8.765], [4.3181, 0.0088, 0.0088], [4.3382, 0.0114, 4.3579], [4.3687, 0.0077, 8.7605], [4.338, 4.3577, 0.0113], [4.3383, 4.3563, 4.3566], [4.3729, 4.3722, 8.7538], [4.3687, 8.7604, 0.0078], [4.373, 8.7538, 4.3723], [4.3833, 8.7578, 8.7578], [8.8143, 0.0088, 0.0087], [8.7943, 0.0115, 4.3576], [8.7636, 0.0077, 8.7604], [8.7941, 4.3579, 0.0114], [8.794, 4.3565, 4.3564], [8.7593, 4.3722, 8.7538], [8.7637, 8.7603, 0.0078], [8.7593, 8.7538, 4.3722], [8.749, 8.7578, 8.7578], [2.1647, 2.2004, 0.0218], [2.1659, 0.0203, 2.2008], [0.0, 2.1807, 6.6025], [2.1089, 2.1784, 4.3307], [2.1695, 0.0038, 6.5633], [0.0, 2.2368, 10.8662], [2.1857, 2.195, 8.7537], [2.2027, 0.0156, 10.9377], [0.0, 6.6026, 2.1808], [2.1696, 6.5632, 0.0037], [2.1095, 4.3313, 2.1785], [-0.0001, 6.5926, 6.5926], [2.1762, 6.5539, 4.3726], [2.1762, 4.3725, 6.5541], [0.0, 6.5936, 10.9265], [2.2009, 6.5679, 8.755], [2.1805, 4.3783, 10.9542], [0.0, 10.8661, 2.2368], [2.2029, 10.9373, 0.0153], [2.1857, 8.7537, 2.1951], [0.0, 10.9265, 6.5937], [2.1806, 10.9542, 4.3786], [2.2009, 8.7548, 6.5679], [0.0, 10.9163, 10.9164], [2.1973, 10.9478, 8.7606], [2.1974, 8.7604, 10.9478], [4.3544, 2.183, 2.1831], [6.5661, 2.18, 0.0006], [6.5661, 0.0007, 2.18], [4.3465, 2.1874, 6.5476], [6.5662, 2.1853, 4.3707], [6.5661, 0.0112, 6.5571], [4.3585, 2.1936, 10.9555], [6.5661, 2.1904, 8.7488], [6.5661, 0.0066, 10.9552], [4.3465, 6.5475, 2.1875], [6.5661, 6.557, 0.0112], [6.566, 4.3706, 2.1853], [4.3802, 6.5555, 6.5555], [6.5662, 6.5537, 4.3643], [6.5661, 4.3642, 6.5538], [4.3792, 6.5594, 10.9523], [6.5661, 6.5566, 8.753], [6.566, 4.3699, 10.9511], [4.3588, 10.9553, 2.1938], [6.5662, 10.9551, 0.0068], [6.5662, 8.7487, 2.1904], [4.3792, 10.9522, 6.5594], [6.5663, 10.9511, 4.3699], [6.5662, 8.753, 6.5566], [4.3785, 10.9517, 10.9518], [6.566, 10.953, 8.7547], [6.5662, 8.7547, 10.9531], [8.7779, 2.1831, 2.183], [10.9666, 2.2009, 0.0204], [10.9674, 0.0217, 2.2004], [8.7858, 2.1875, 6.5477], [11.023, 2.1785, 4.3313], [10.9627, 0.0037, 6.5632], [8.7735, 2.1937, 10.9553], [10.9465, 2.1949, 8.7537], [10.9294, 0.0152, 10.9373], [8.7857, 6.5476, 2.1875], [10.9627, 6.5632, 0.0038], [11.0232, 4.3308, 2.1785], [8.7521, 6.5555, 6.5556], [10.956, 6.554, 4.3725], [10.956, 4.3725, 6.554], [8.753, 6.5594, 10.9522], [10.9314, 6.5679, 8.7549], [10.9517, 4.3786, 10.9541], [8.7738, 10.9555, 2.1936], [10.9296, 10.9376, 0.0156], [10.9466, 8.7536, 2.195], [8.7531, 10.9523, 6.5593], [10.9518, 10.9542, 4.3783], [10.9314, 8.7549, 6.5678], [8.7538, 10.9517, 10.9518], [10.935, 10.9478, 8.7604], [10.9349, 8.7605, 10.9478]]}}}, {"form": 2, "energy, eV": {"r²SCAN": 0.23, "PBEsol": 0.24, "RPBE": 0.26}, "in r²SCAN": {"parts": ["Zr vacancy", "Zr vacancy", "Zr on Al's site"], "the parts' distances from each other, from an antisite's lattice site": [3.1, 3.1, 3.1], "other atoms far off any site, with that distance": [["Zr", 1.25]]}}, {"form": 3, "energy, eV": {"r²SCAN": 0.87, "PBEsol": 0.98, "RPBE": 0.84}, "in r²SCAN": {"parts": ["Zr vacancy", "Zr vacancy", "Zr on Al's site"], "the parts' distances from each other, from an antisite's lattice site": [4.38, 3.1, 3.1]}}, {"form": 4, "energy, eV": {"r²SCAN": 0.91, "PBEsol": 0.82, "RPBE": 0.82}, "in r²SCAN": {"parts": ["Al vacancy", "Al vacancy", "Al on Zr's site"], "the parts' distances from each other, from an antisite's lattice site": [6.19, 3.1, 3.1]}}, {"form": 5, "energy, eV": {"r²SCAN": 0.96, "PBEsol": 0.88, "RPBE": 0.88}, "in r²SCAN": {"parts": ["Al vacancy", "Al vacancy", "Al on Zr's site"], "the parts' distances from each other, from an antisite's lattice site": [4.38, 3.1, 3.1]}}, {"form": 6, "energy, eV": {"r²SCAN": 1.45, "PBEsol": 1.43, "RPBE": 1.37}, "in r²SCAN": {"parts": ["Al vacancy", "Zr vacancy", "Al on Zr's site", "Zr on Al's site"], "the parts' distances from each other, from an antisite's lattice site": [5.36, 3.1, 4.38, 3.1, 3.1, 3.1], "other atoms far off any site, with that distance": [["Zr", 0.61]]}}, {"form": 7, "energy, eV": {"r²SCAN": 1.63, "PBEsol": 1.62, "RPBE": 1.51}, "in r²SCAN": {"parts": ["Al vacancy", "Zr vacancy", "Al on Zr's site", "Zr on Al's site"], "the parts' distances from each other, from an antisite's lattice site": [5.36, 3.1, 4.38, 5.36, 3.1, 3.1]}}], "hops, with energies likewise": [{"hop": 1, "from form": 1, "to form": 2, "moves": ["Zr goes 2.1 Å, from Zr's site to off the sites"], "saddle, eV": {"r²SCAN": 0.44, "PBEsol": 0.41, "RPBE": 0.43}}, {"hop": 2, "from form": 1, "to form": 1, "moves": ["Zr goes 5.37 Å along about ⟨-112⟩, from Zr's site to Zr's site"], "saddle, eV": {"r²SCAN": 1.03, "PBEsol": 1.08, "RPBE": 0.97}}, {"hop": 3, "from form": 1, "to form": 3, "moves": ["Zr goes 3.21 Å along about ⟨01-1⟩, from Zr's site to Al's site"], "saddle, eV": {"r²SCAN": 1.12, "PBEsol": 1.13, "RPBE": 1.11}}, {"hop": 4, "from form": 6, "to form": 5, "moves": ["Zr goes 2.48 Å along about ⟨110⟩, from Al's site to Zr's site"], "saddle, eV": {"r²SCAN": 1.64, "PBEsol": 1.56, "RPBE": 1.54}}, {"hop": 5, "from form": 7, "to form": 5, "moves": ["Zr goes 3.03 Å along about ⟨011⟩, from Al's site to Zr's site"], "saddle, eV": {"r²SCAN": 1.85, "PBEsol": 1.75, "RPBE": 1.74}}, {"hop": 6, "from form": 1, "to form": 5, "moves": ["Al goes 3.22 Å along about ⟨01-1⟩, from Al's site to Zr's site"], "saddle, eV": {"r²SCAN": 1.85, "PBEsol": 1.71, "RPBE": 1.66}, "r²SCAN Vineyard prefactor from form 1, THz": 17.0}, {"hop": 7, "from form": 1, "to form": 4, "moves": ["Al goes 3.13 Å along about ⟨011⟩, from Al's site to Zr's site"], "saddle, eV": {"r²SCAN": 1.87, "PBEsol": 1.71, "RPBE": 1.66}, "r²SCAN Vineyard prefactor from form 1, THz": 8.1}, {"hop": 8, "from form": 6, "to form": 2, "moves": ["Al goes 3.06 Å along about ⟨01-1⟩, from Zr's site to Al's site"], "saddle, eV": {"r²SCAN": 1.91, "PBEsol": 1.84, "RPBE": 1.77}, "r²SCAN Vineyard prefactor from form 1, THz": 180.0}], "directions": {"in any direction": {"the hops in one period of r²SCAN's route, each in some orientation and sense": [6, 6, 3, 3], "limiting hop": {"r²SCAN": 6, "PBEsol": 6, "RPBE": 6}, "migration barrier, eV": {"r²SCAN": 1.85, "PBEsol": 1.71, "RPBE": 1.66, "spread": "0.19 eV, or 11% of their mean size"}, "activation energy, with its formation, eV": {"r²SCAN": 6.2, "PBEsol": 5.96, "RPBE": 5.6, "spread": "0.60 eV, or 10% of their mean size"}, "r²SCAN migration volume": 3.2, "rates": {"r²SCAN unstable mode, i THz": 4.1, "r²SCAN Vineyard prefactor from form 1, in the fixed cell, THz": 17.0, "prefactor with thermal expansion, as used, THz": 32.0, "log10 of the passages over one such saddle each way, per second, over the number of defects in the lowest form": {"100 °C": {"r²SCAN": -11.5, "PBEsol": -9.5, "RPBE": -8.9, "spread": 2.6}, "300 °C": {"r²SCAN": -2.8, "PBEsol": -1.5, "RPBE": -1.1, "spread": 1.7}, "400 °C": {"r²SCAN": -0.4, "PBEsol": 0.7, "RPBE": 1.1, "spread": 1.5}}}, "log10 of the defect's own diffusion coefficient at 300 °C, in cm²/s": {"r²SCAN": -17.6, "PBEsol": -16.6, "RPBE": -16.2}, "limiting saddle, in r²SCAN": {"moving atoms": [{"element": "Al", "off the straight line": 0.04, "neighbours": {"Zr": "4 at 2.83, 1 at 3.49", "Al": "1 at 3.33"}, "Bader charge": -0.78, "Bader volume": 28.3}], "structure": {"elements, in order": "Al26Zr80", "positions": [[-0.0001, -0.0248, 4.3769], [0.0, -0.0002, 8.8065], [0.0, 3.1405, 1.2399], [0.0, 4.3848, 4.329], [0.0, 4.365, 8.8141], [0.0, 8.7357, -0.001], [0.0, 8.7431, 4.3775], [0.0, 8.7551, 8.7647], [4.3522, -0.0135, 0.0028], [4.321, 0.0141, 4.3515], [4.3675, 0.0012, 8.748], [4.3911, 4.3895, -0.004], [4.3809, 4.3634, 4.3906], [4.358, 4.3713, 8.7539], [4.36, 8.7648, 0.0038], [4.3656, 8.7678, 4.3761], [4.3709, 8.7557, 8.7538], [8.7801, -0.0135, 0.0028], [8.8111, 0.014, 4.3516], [8.7648, 0.0012, 8.748], [8.7412, 4.3895, -0.004], [8.7513, 4.3634, 4.3906], [8.7743, 4.3713, 8.7539], [8.7722, 8.7648, 0.0038], [8.7666, 8.7678, 4.3761], [8.7614, 8.7557, 8.7538], [2.3608, 2.2132, -0.0049], [2.0999, 0.0932, 2.1414], [0.0, 2.1931, 6.5863], [2.1204, 2.1907, 4.296], [2.1599, 0.0133, 6.5699], [0.0, 2.1638, 11.0204], [2.1713, 2.1897, 8.7891], [2.2261, -0.0146, 10.9157], [0.0, 6.555, 2.1851], [2.2072, 6.5652, 0.0157], [2.3395, 4.3891, 2.2217], [0.0, 6.5716, 6.5825], [2.1682, 6.5608, 4.3834], [2.1631, 4.3539, 6.5418], [0.0, 6.6165, 10.9117], [2.1833, 6.5528, 8.757], [2.2013, 4.356, 10.9664], [0.0, 10.869, 2.2274], [2.1899, 10.9427, 0.0181], [2.1827, 8.7313, 2.1929], [0.0, 10.9302, 6.5831], [2.1698, 10.9613, 4.3656], [2.1886, 8.7576, 6.5618], [0.0, 10.9081, 10.9243], [2.1847, 10.9481, 8.7511], [2.1884, 8.7618, 10.9504], [4.4222, 2.1712, 2.1972], [6.5661, 2.18, -0.0106], [6.5661, -0.0305, 2.182], [4.3294, 2.1779, 6.553], [6.5661, 2.1692, 4.4011], [6.5661, 0.0069, 6.5537], [4.4043, 2.1869, 10.9199], [6.5661, 2.1934, 8.7197], [6.5661, -0.0064, 10.9365], [4.4015, 6.5908, 2.1963], [6.5661, 6.5766, -0.005], [6.5661, 4.3847, 2.1975], [4.3692, 6.564, 6.5686], [6.5661, 6.5774, 4.3883], [6.5661, 4.372, 6.5573], [4.3672, 6.5712, 10.9395], [6.5661, 6.5633, 8.7503], [6.5661, 4.3853, 10.9373], [4.3282, 10.9638, 2.1931], [6.5661, 10.9527, 0.0005], [6.5661, 8.7922, 2.1906], [4.3707, 10.9588, 6.5496], [6.5661, 10.9644, 4.3689], [6.5661, 8.7605, 6.5604], [4.3792, 10.9423, 10.938], [6.5661, 10.944, 8.7447], [6.5661, 8.7542, 10.9413], [8.7101, 2.1711, 2.1972], [10.7715, 2.2131, -0.0048], [11.0321, 0.093, 2.1416], [8.8028, 2.1779, 6.553], [11.0119, 2.1906, 4.2959], [10.9723, 0.0134, 6.5699], [8.728, 2.187, 10.9199], [10.961, 2.1897, 8.7891], [10.9061, -0.0145, 10.9157], [8.7308, 6.5908, 2.1963], [10.925, 6.5652, 0.0156], [10.7929, 4.3891, 2.2216], [8.763, 6.564, 6.5686], [10.9641, 6.5607, 4.3834], [10.9692, 4.3539, 6.5418], [8.7651, 6.5711, 10.9396], [10.949, 6.5528, 8.757], [10.931, 4.356, 10.9664], [8.804, 10.9638, 2.1931], [10.9423, 10.9427, 0.0181], [10.9496, 8.7313, 2.1929], [8.7615, 10.9588, 6.5496], [10.9624, 10.9613, 4.3657], [10.9436, 8.7576, 6.5618], [8.7531, 10.9423, 10.938], [10.9475, 10.9481, 8.7511], [10.9439, 8.7618, 10.9504]]}}}}, "for reference, copper's vacancy, calculated alike": {"migration barrier, eV": {"r²SCAN": 0.81, "PBEsol": 0.82, "RPBE": 0.69}, "activation energy, with its formation, eV": {"r²SCAN": 1.96, "PBEsol": 2.07, "RPBE": 1.68}}, "run_times": ["r²SCAN relaxation of the crystal, and its stresses in each functional, in our DFT code (4 atoms): 29 s on 16 vCPUs (AMD EPYC).", "r²SCAN relaxation in our DFT code (108 atoms): 23 s on 16 vCPUs (AMD EPYC).", "r²SCAN single point, with a search for lower electronic states, in our DFT code (108 atoms): 267 s on 16 vCPUs (AMD EPYC).", "PBEsol single point, with a search for lower electronic states, in our DFT code (108 atoms): 132 s on 16 vCPUs (AMD EPYC).", "RPBE single point, with a search for lower electronic states, in our DFT code (108 atoms): 151 s on 16 vCPUs (AMD EPYC).", "r²SCAN vibrations in our DFT code, 5 runs (106 to 108 atoms): 10 to 383 s each on one H200.", "search for forms and paths on a learned potential (106 atoms): 3,785 s on 16 vCPUs (AMD EPYC).", "r²SCAN single points on proposed structures in our DFT code, 6 runs (106 atoms): 161 to 364 s each on 16 vCPUs (AMD EPYC).", "r²SCAN relaxation in our DFT code, 11 runs (106 atoms): 8 to 11 s each on one H200.", "r²SCAN climbing-image elastic band in our DFT code, 13 runs (106 atoms): 22 to 69 s each on one H200.", "r²SCAN single point, with a search for lower electronic states, in our DFT code, 15 runs (106 atoms): 17 to 44 s each on one H200.", "PBEsol single point, with a search for lower electronic states, in our DFT code, 15 runs (106 atoms): 12 to 19 s each on one H200.", "RPBE single point, with a search for lower electronic states, in our DFT code, 15 runs (106 atoms): 13 to 18 s each on one H200."]}